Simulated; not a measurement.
{"formula": "Lu3ScO6", "space_group": "R-3", "property": "orbital make-up of the electronic states", "method": {"name": "r²SCAN, with Löwdin's projections of the states", "program": "our DFT code", "known_error": "In our tests on 61 crystals, our DFT code and VASP agreed within 0.05 eV on a centre and 1 point on a share nine times in ten, but another choice of orbitals often changes a share by 10 to 60% of itself, and typically moves a centre by 0.1 eV, or by 0.3 for an early metal's d and 0.7 for a metal's p."}, "notes": ["Our DFT code projects the states on free atoms' orbitals, made orthogonal by Löwdin's method, and our own script averages over energy, so counts and shares are approximate.", "A shell's centre is the mean energy of the middle 80% of its filled states, over all its element's atoms, and its marks are the means around their 10% and 90% points. Its count includes its share of the bonds, so a formally empty shell has one too.", "What a shell has below the lowest energy that is counted, as in the 2s bands of N, O and F, is left out, so its count can be short.", "Energies are from the valence-band top, and states are counted down to −12 eV. A shell may have gaps between its marks, so its centre is a mean and needn't be a level. Weight in a distant band can pull a mark far out, and the centre too.", "The shares of the highest filled and the lowest empty state are means over any states that are degenerate with them. Those within 0.3 eV can differ, since a flatter band nearby can outweigh that state.", "The d shells of Lu and Sc are wide enough to take in part of the neighbours' states, so their weight in the filled states can be too high.", "r²SCAN puts Lu's filled 4f levels too high, so their centre is too shallow, and their share of the highest filled states can be too high.", "These states are calculated without spin–orbit coupling, which would split Lu 4f.", "The remaining notes are on the crystal's structure and ground state.", "The gap in r²SCAN is typically 20 to 30% too narrow, by our tests."], "caution": "Some of these results are doubtful; see the notes after them.", "values": {"filled_shells": {"Lu 5d": {"electrons_per_atom": 1.2, "centre_eV": -2.41, "lower_mark_eV": -3.5, "upper_mark_eV": -0.9}, "Lu 4f": {"electrons_per_atom": 14.0, "centre_eV": -1.46, "lower_mark_eV": -2.0, "upper_mark_eV": -0.9}, "Sc 3d": {"electrons_per_atom": 1.2, "centre_eV": -2.41, "lower_mark_eV": -3.5, "upper_mark_eV": -0.9}, "O 2p": {"electrons_per_atom": 5.0, "centre_eV": -1.88, "lower_mark_eV": -3.3, "upper_mark_eV": -0.4}}, "shares_within_0.3_eV_of_the_valence_band_top_percent": {"O 2p": 74, "Lu 4f": 22, "Lu 5d": 2, "the rest": 2}, "shares_within_0.3_eV_of_the_conduction_band_bottom_percent": {"Sc 3d": 19, "Lu 5d": 6, "O 2p": 5, "the rest": 70}, "shares_of_the_highest_filled_state_percent": {"O 2p": 78, "Lu 4f": 18, "Lu 5d": 2, "the rest": 2}, "shares_of_the_lowest_empty_state_percent": {"Sc 3d": 12, "Lu 5d": 5, "O 2p": 2, "the rest": 81}}, "structure": {"cell": {"a": 9.266, "c": 10.786}, "sites": [["Lu", "18f", 0.0411, 0.2666, 0.2062], ["Sc", "3a", 0, 0, 0], ["Sc", "3b", 0, 0, 0.5], ["O", "18f", 0.0258, 0.2112, 0.4024], ["O", "18f", 0.0279, 0.1865, 0.8771]], "relaxed_in": "r²SCAN", "starting_structure": "a guess, made by putting other elements into another crystal's structure, and relaxing or resizing it with learned potentials"}, "ground_state": {"method": "r²SCAN", "program": "our DFT code", "energy_above_hull_meV_per_atom": 0, "magnetic_order": "none"}, "notes_on_the_results": {"notes": ["The rest of the states lies in shells that aren't named, such as most elements' outer s, or in no orbital, as between the atoms. At the conduction-band bottom it is so large that the named shells are a poor description. Most metals' empty p shells aren't projected on, so their neighbours' counts and shares take in part of that weight."]}, "run_times": {"this_property": ["Our DFT code, r²SCAN single point with density of states (20 atoms, 4×4×4 k-mesh, 9×9×9 k-mesh for the density of states): 27 s on 16 vCPUs (AMD EPYC)."]}}